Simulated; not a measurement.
{"series": "Adsorption of oxidants on bare NiO(100)", "what_changes": "the oxidant", "about": "These values are gathered from the members' own records, and the series may have further members that aren't given here. A pair of members is compared in the methods that have both. The methods disagree on it if two put it in opposite orders, each by more than any stated margin, and it's otherwise too close to tell if one is within that margin. Signs are counted likewise. A percentage is null where the mean size is within the margin. Agreement between methods doesn't show that they're right.", "quantities": [{"quantity": "adsorption energy, in eV", "methods_and_checks": ["Plane-wave PAW DFT, with one adsorbate in a periodic slab's cell. A learned potential proposed the poses, r²SCAN+rVV10 relaxed the best, and the other functionals took its lowest structure, which they relaxed again on metals and left as it was elsewhere, so another form may be lower in them. Each value is for the lowest structure found in which the adsorbate stays whole, counted from the clean slab and the free adsorbate, and is negative for binding. A member that reacted in every start, or in effect in its lowest structure, is missing. Reactions weren't searched for and no barrier was calculated, so a member with no remark on a lower product may be only metastable too. Members can also differ in their cell, as each one's coverage shows, and unlike surfaces in their slab's thickness and in how fully they're ended."], "members": [{"member": "H2O", "note": "0.7 per nm²; O bonded to the surface's Ni at 2.11 Å; its class is unchecked against measurements", "r²SCAN+rVV10": -0.74, "rev-vdW-DF2": -0.6, "RPBE-D3": -0.54, "HSE06-D3": -0.61}, {"member": "O2", "note": "0.7 per nm²; O bonded to the surface's Ni at 1.96 Å; its class is unchecked against measurements", "r²SCAN+rVV10": -0.51, "rev-vdW-DF2": -0.69, "RPBE-D3": -0.44, "HSE06-D3": -0.01}, {"member": "O3", "note": "0.7 per nm²; O bonded to the surface's Ni at 1.94 Å; its class is unchecked against measurements; its own record has a doubt", "r²SCAN+rVV10": -1.98, "rev-vdW-DF2": -2.27, "RPBE-D3": -1.82, "HSE06-D3": -0.98}], "agreement": {"margin": 0.05, "all methods": {"on_each_member's_sign": {"agree": 2, "disagree": 0, "too_close_to_tell": 1}, "on_each_pair's_order": {"agree": 2, "disagree": 1}}, "rev-vdW-DF2 against r²SCAN+rVV10": {"on_each_member's_sign": {"agree": 3, "disagree": 0}, "on_each_pair's_order": {"agree": 2, "disagree": 1}, "mean_difference": -0.11, "mean_absolute_difference_as_percent_of_the_mean_size": 18.9, "mean_absolute_difference_in_changes_between_members_as_percent_of_their_mean_size": 29.3}, "RPBE-D3 against r²SCAN+rVV10": {"on_each_member's_sign": {"agree": 3, "disagree": 0}, "on_each_pair's_order": {"agree": 3, "disagree": 0}, "mean_difference": 0.143, "mean_absolute_difference_as_percent_of_the_mean_size": 13.3, "mean_absolute_difference_in_changes_between_members_as_percent_of_their_mean_size": 8.8}, "HSE06-D3 against r²SCAN+rVV10": {"on_each_member's_sign": {"agree": 2, "disagree": 0, "too_close_to_tell": 1}, "on_each_pair's_order": {"agree": 3, "disagree": 0}, "mean_difference": 0.543, "mean_absolute_difference_as_percent_of_the_mean_size": 50.5, "mean_absolute_difference_in_changes_between_members_as_percent_of_their_mean_size": 59.2}}}]}